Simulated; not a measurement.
{"material": "amorphous Si₇₈Y₂₂ oxide", "family": "silicate, aluminate and oxynitride glasses", "design": {"Al": 0, "Mg": 0, "Sr": 0, "La": 0, "Y": 22, "Sc": 0, "Ta": 0, "Ti": 0, "nitrogen": 0}, "nominal_atomic_percent": {"Si": 26.99, "Y": 7.61, "O": 65.4}, "method": "One small cell of this glass, which a learned potential quenched from the melt. r²SCAN in the DFT code relaxed the atoms without spin, in a cell whose volume the potential had set, and HSE06 was run on the result. A gap lies between a cell's highest filled and lowest empty levels at Γ, so tail and defect states count. The formation energy is from the elements' crystals and O₂ and N₂ molecules, with no correction. The quench is many orders of magnitude faster than any real melt's, and the glass has no hydrogen or pores, so a deposited film may be denser or lighter. This composition may crystallise or unmix when it is really melted.", "check_against_measurements": "None of these values has been checked against measurements.", "atoms_in_the_cell": {"O": 51, "Si": 21, "Y": 6}, "shows_crystalline_order": false, "formation_energy_ev_per_atom": -3.086, "r2scan_gap_ev": 4.532, "hse06_gap_ev": 5.557, "relaxation": {"converged": true, "steps": 9, "energy_change_ev": -0.153, "largest_force_left_ev_per_angstrom": 0.02}, "structure_from_the_learned_potential": {"cubic_cell_side_angstrom": 10.462, "positions_angstrom": {"O": [[3.399, 8.016, 5.752], [4.554, 9.845, 4.501], [0.941, 5.187, 8.136], [7.371, 0.701, 6.965], [8.592, 7.712, 4.166], [5.755, 0.783, 9.007], [4.361, 6.467, 8.625], [5.269, 2.476, 0.508], [3.408, 8.952, 2.456], [5.27, 9.497, 6.954], [1.021, 5.095, 5.515], [6.443, 5.962, 10.271], [9.842, 8.131, 1.706], [6.013, 7.653, 5.044], [7.057, 4.172, 1.631], [4.6, 3.104, 8.486], [0.037, 6.083, 3.161], [7.92, 7.214, 6.723], [7.636, 5.418, 4.836], [4.766, 3.497, 2.796], [8.961, 7.16, 8.978], [0.324, 9.548, 3.653], [9.243, 4.402, 6.697], [8.645, 10.359, 2.144], [1.343, 7.959, 8.135], [1.85, 4.039, 3.178], [1.865, 7.424, 0.705], [7.97, 6.469, 2.039], [1.285, 10.34, 6.66], [0.773, 10.402, 9.151], [7.167, 3.136, 9.207], [4.949, 2.393, 5.95], [9.732, 3.845, 4.169], [3.551, 4.468, 6.344], [2.926, 9.798, 0.075], [1.781, 1.433, 4.867], [6.16, 4.658, 6.98], [3.68, 1.094, 2.855], [9.605, 9.198, 7.415], [3.923, 5.061, 0.385], [0.832, 2.737, 6.944], [7.231, 9.095, 8.535], [0.628, 0.033, 1.241], [9.64, 1.138, 5.713], [4.524, 7.66, 0.506], [7.674, 2.75, 5.283], [5.972, 9.965, 2.323], [6.937, 1.864, 2.512], [8.976, 5.147, 10.454], [7.467, 0.222, 4.448], [2.071, 1.881, 0.06]], "Si": [[6.011, 3.01, 1.907], [0.61, 4.758, 3.917], [10.119, 9.685, 2.213], [4.885, 8.682, 5.618], [6.366, 10.294, 7.865], [9.25, 7.078, 2.806], [1.636, 0.353, 0.012], [7.505, 7.011, 5.158], [8.431, 8.227, 7.926], [4.467, 10.17, 2.873], [7.287, 0.346, 2.844], [5.774, 2.382, 9.373], [4.883, 3.678, 6.943], [3.123, 8.386, 0.885], [0.448, 4.323, 6.881], [4.748, 6.245, 10.162], [0.681, 9.403, 7.907], [8.025, 1.202, 5.602], [8.495, 4.11, 5.204], [7.649, 5.432, 0.862], [0.719, 1.356, 6.068]], "Y": [[2.821, 6.391, 7.192], [3.099, 3.316, 1.22], [0.322, 6.555, 9.912], [2.172, 9.667, 4.548], [3.485, 2.839, 4.5], [7.656, 5.082, 8.39]]}}, "structure_relaxed_by_dft": {"cubic_cell_side_angstrom": 10.462, "positions_angstrom": {"O": [[3.377, 8.053, 5.768], [4.629, 9.794, 4.503], [0.955, 5.207, 8.11], [7.358, 0.726, 6.983], [8.524, 7.74, 4.165], [5.736, 0.758, 9.007], [4.397, 6.465, 8.565], [5.243, 2.458, 0.504], [3.462, 8.905, 2.424], [5.316, 9.455, 6.957], [1.027, 5.048, 5.484], [6.444, 5.93, 10.235], [9.814, 8.15, 1.755], [5.962, 7.568, 5.069], [7.003, 4.195, 1.632], [4.607, 3.09, 8.484], [10.424, 6.086, 3.192], [7.917, 7.254, 6.707], [7.649, 5.42, 4.827], [4.712, 3.462, 2.758], [8.987, 7.14, 8.938], [0.334, 9.547, 3.698], [9.25, 4.389, 6.687], [8.689, 10.429, 2.149], [1.371, 7.978, 8.139], [1.796, 4.067, 3.106], [1.883, 7.422, 0.66], [7.916, 6.49, 2.049], [1.307, 10.393, 6.689], [0.739, 10.384, 9.189], [7.165, 3.087, 9.241], [4.928, 2.389, 5.939], [9.704, 3.815, 4.152], [3.589, 4.484, 6.342], [2.938, 9.799, 0.055], [1.739, 1.521, 4.886], [6.194, 4.601, 7.014], [3.61, 0.969, 2.977], [9.63, 9.206, 7.395], [3.886, 5.083, 0.308], [0.844, 2.753, 7.003], [7.277, 9.109, 8.555], [0.693, 10.444, 1.286], [9.633, 1.173, 5.752], [4.541, 7.668, 0.436], [7.642, 2.754, 5.292], [6.014, 9.984, 2.311], [6.928, 1.892, 2.534], [8.977, 5.159, 0.033], [7.493, 0.237, 4.447], [2.058, 1.876, 0.066]], "Si": [[5.987, 3.007, 1.883], [0.569, 4.741, 3.889], [10.135, 9.691, 2.248], [4.882, 8.651, 5.632], [6.376, 10.275, 7.88], [9.19, 7.092, 2.821], [1.647, 0.345, 0.022], [7.478, 7.004, 5.171], [8.46, 8.229, 7.913], [4.512, 10.106, 2.887], [7.31, 0.374, 2.842], [5.757, 2.357, 9.373], [4.888, 3.657, 6.95], [3.144, 8.383, 0.844], [0.453, 4.326, 6.869], [4.765, 6.252, 10.112], [0.698, 9.418, 7.907], [8.019, 1.212, 5.621], [8.488, 4.096, 5.199], [7.628, 5.441, 0.866], [0.711, 1.395, 6.114]], "Y": [[2.847, 6.403, 7.18], [3.072, 3.364, 1.177], [0.336, 6.563, 9.889], [2.214, 9.826, 4.499], [3.494, 2.884, 4.506], [7.691, 4.995, 8.416]]}}, "run_times": ["a learned potential's quench at 7 K/ps in LAMMPS, 4 melts to a run, 4 runs (399 to 401 atoms): 4,939 to 5,395 s each on 4 vCPUs (AMD EPYC).", "a learned potential's quench of 6 small cells in LAMMPS (81 atoms): 328 s on 4 vCPUs (AMD EPYC).", "r²SCAN relaxation, 6 runs (78 to 81 atoms): 28 to 194 s each on 16 vCPUs (AMD EPYC, Intel Xeon).", "r²SCAN single point, 6 runs (78 to 81 atoms): 6 to 11 s each on 16 vCPUs (AMD EPYC).", "HSE06 single point, 6 runs (78 to 81 atoms): 13 to 47 s each on 16 vCPUs (AMD EPYC)."]}